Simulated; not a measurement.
{"formula": "BaAg2Ga5", "space_group": "Immm", "property": "orbital make-up of the electronic states", "method": {"name": "r²SCAN, with Löwdin's projections of the states", "program": "our DFT code", "known_error": "In our tests on 61 crystals, our DFT code and VASP agreed within 0.05 eV on a centre and 1 point on a share nine times in ten, but another choice of orbitals often changes a share by 10 to 60% of itself, and typically moves a centre by 0.1 eV, or by 0.3 for an early metal's d and 0.7 for a metal's p."}, "notes": ["Our DFT code projects the states on free atoms' orbitals, made orthogonal by Löwdin's method, and our own script averages over energy, so counts and shares are approximate.", "A shell's centre is the mean energy of the middle 80% of its filled states, over all its element's atoms, and its marks are the means around their 10% and 90% points. Its count includes its share of the bonds, so a formally empty shell has one too.", "Energies are from the Fermi level, and states are counted down to −12 eV, or −17 for Ba 5p, Ga 4s and Ga 4p. A shell may have gaps between its marks, so its centre is a mean and needn't be a level. Weight in a distant band can pull a mark far out, and the centre too.", "Densities of states are of both spins, and are converged to about 5%, except beside narrow peaks and in dips. Those at the Fermi level are averaged over about 0.1 eV, so beside a steep edge they take in its tail.", "The rest of the states lies in shells that aren't named, such as most elements' outer s, or in no orbital, as between the atoms. Most metals' empty p shells aren't projected on, so their neighbours' counts and shares take in part of that weight.", "The empty d shell of Ba is projected on for the shares, and not for the counts.", "The d shell of Ba is wide enough to take in part of the neighbours' states, so its weight at the Fermi level can be too high.", "These states are calculated without spin–orbit coupling, which would split Ba 5p."], "structure": {"cell": {"a": 4.401, "b": 7.311, "c": 10.484}, "sites": [["Ba", "2a", 0, 0, 0], ["Ag", "4j", 0.5, 0, 0.255], ["Ga", "2d", 0.5, 0, 0.5], ["Ga", "8l", 0, 0.1827, 0.3651]], "relaxed_in": "r²SCAN", "starting_structure": "a guess, made by putting other elements into a known structure and scaling its cell"}, "values": {"filled_shells": {"Ba 5p": {"electrons_per_atom": 5.9, "centre_eV": -13.7, "lower_mark_eV": -13.8, "upper_mark_eV": -12.8}, "Ag 4d": {"electrons_per_atom": 9.7, "centre_eV": -5.48, "lower_mark_eV": -6.4, "upper_mark_eV": -4.3}, "Ga 4s": {"electrons_per_atom": 1.3, "centre_eV": -5.92, "lower_mark_eV": -9.6, "upper_mark_eV": -1.6}, "Ga 4p": {"electrons_per_atom": 2.2, "centre_eV": -3.32, "lower_mark_eV": -8.2, "upper_mark_eV": -0.6}}, "states_at_the_fermi_level_per_eV_per_atom": 0.33, "mean_states_per_eV_per_atom_in_ranges_from_the_fermi_level": {"−1.5 to 0 eV": 0.39, "−0.3 to 0 eV": 0.35, "0 to 0.3 eV": 0.33, "0 to 1.5 eV": 0.29}, "shares_at_the_fermi_level_percent": {"Ga 4p": 62, "Ga 4s": 13, "Ba 5d": 12, "Ag 4d": 6, "the rest": 7}, "states_at_the_fermi_level_per_eV_per_atom_of_its_element": {"Ba 5d": 0.33, "Ag 4d": 0.077, "Ga 4s": 0.071, "Ga 4p": 0.33}}, "ground_state": {"method": "r²SCAN", "program": "our DFT code", "energy_above_hull_meV_per_atom": 99, "magnetic_order": "none"}, "notes_on_the_results": {"notes": ["Within 1.5 eV of the Fermi level the density of states, per eV and atom and averaged over about 0.1 eV, is highest (0.47) at the lower end of that range. Within 1.5 eV of the Fermi level it is lowest (0.19) at +1.05 eV."]}, "run_times": {"this_property": ["Our DFT code, r²SCAN single point with density of states, 2 runs (8 atoms, 10×10×10 k-mesh, 17×17×17 k-mesh for the density of states): 63 to 65 s each on 16 vCPUs (Intel Xeon).", "Of these, the runs added for the analysis of the shells (methods run: r²SCAN) used 17 vCPU-minutes.", "Of these, the runs added for the analysis of the Fermi level (methods run: r²SCAN) used 17 vCPU-minutes.", "A calculation may also rest on runs that weren't added for it."]}}